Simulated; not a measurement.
{"material": "amorphous Si₆₉Al₃₁ oxide", "family": "silicate, aluminate and oxynitride glasses", "design": {"Al": 31, "Mg": 0, "Sr": 0, "La": 0, "Y": 0, "Sc": 0, "Ta": 0, "Ti": 0, "nitrogen": 0}, "nominal_atomic_percent": {"Si": 24.25, "Al": 10.9, "O": 64.85}, "method": "One small cell of this glass, which a learned potential quenched from the melt. r²SCAN in the DFT code relaxed the atoms without spin, in a cell whose volume the potential had set, and HSE06 was run on the result. A gap lies between a cell's highest filled and lowest empty levels at Γ, so tail and defect states count. The formation energy is from the elements' crystals and O₂ and N₂ molecules, with no correction. The quench is many orders of magnitude faster than any real melt's, and the glass has no hydrogen or pores, so a deposited film may be denser or lighter. This composition may crystallise or unmix when it is really melted.", "check_against_measurements": "None of these values has been checked against measurements.", "atoms_in_the_cell": {"Al": 8, "O": 50, "Si": 19}, "shows_crystalline_order": false, "formation_energy_ev_per_atom": -2.941, "r2scan_gap_ev": 4.701, "hse06_gap_ev": 5.81, "relaxation": {"converged": true, "steps": 5, "energy_change_ev": -0.076, "largest_force_left_ev_per_angstrom": 0.044}, "structure_from_the_learned_potential": {"cubic_cell_side_angstrom": 10.38, "positions_angstrom": {"Al": [[0.681, 4.446, 0.098], [0.18, 5.523, 3.137], [0.665, 7.358, 7.17], [4.306, 10.075, 5.16], [4.891, 0.379, 10.009], [1.714, 7.045, 0.75], [5.938, 9.077, 3.345], [7.628, 1.65, 7.449]], "O": [[2.295, 3.389, 5.9], [5.725, 7.533, 2.598], [3.23, 7.621, 1.724], [0.89, 5.666, 1.458], [3.996, 10.1, 0.977], [5.57, 4.281, 9.215], [5.786, 2.707, 2.304], [3.453, 9.16, 6.268], [4.134, 2.096, 9.601], [10.33, 4.297, 6.466], [7.226, 8.626, 7.494], [0.679, 8.257, 0.159], [9.517, 7.277, 7.902], [10.192, 3.133, 0.772], [7.919, 0.44, 6.305], [6.362, 0.956, 0.349], [2.192, 8.035, 8.036], [4.458, 5.147, 2.202], [1.885, 5.87, 7.062], [4.518, 3.373, 7.022], [2.252, 3.838, 10.003], [9.616, 9.999, 1.401], [0.503, 7.96, 5.619], [0.256, 1.602, 2.844], [1.738, 9.767, 2.374], [8.189, 2.085, 2.042], [4.306, 9.699, 8.745], [1.353, 5.38, 4.436], [4.445, 6.365, 8.062], [9.609, 4.072, 3.131], [4.27, 3.625, 4.237], [4.031, 1.342, 5.396], [10.081, 9.701, 3.939], [1.963, 0.255, 7.906], [6.103, 1.721, 8.186], [5.981, 9.376, 5.16], [8.268, 8.364, 5.096], [10.105, 10.379, 9.235], [1.813, 1.258, 10.324], [6.635, 0.137, 2.795], [0.46, 2.317, 8.19], [7.083, 6.426, 8.765], [8.43, 8.481, 9.902], [8.436, 3.086, 7.725], [9.795, 7.07, 3.369], [2.431, 6.261, 9.774], [4.118, 9.446, 3.496], [10.179, 4.777, 9.015], [5.212, 6.579, 0.183], [3.305, 2.739, 1.766]], "Si": [[4.733, 6.66, 1.706], [2.873, 6.509, 8.287], [9.788, 8.212, 4.485], [6.744, 1.431, 1.842], [9.803, 9.23, 10.375], [3.069, 9.477, 7.768], [2.822, 2.507, 0.227], [4.459, 3.552, 2.626], [3.24, 9.326, 2.113], [0.241, 0.016, 2.614], [8.095, 7.679, 8.512], [9.63, 2.758, 2.213], [5.093, 2.931, 8.465], [9.919, 3.649, 7.916], [0.965, 0.999, 8.939], [1.375, 4.694, 5.861], [7.39, 9.319, 6.048], [5.619, 5.911, 9.15], [3.804, 2.896, 5.615]]}}, "structure_relaxed_by_dft": {"cubic_cell_side_angstrom": 10.38, "positions_angstrom": {"Al": [[0.67, 4.441, 0.105], [0.164, 5.516, 3.141], [0.652, 7.356, 7.166], [4.311, 10.083, 5.17], [4.897, 0.383, 10.005], [1.708, 7.038, 0.748], [5.948, 9.067, 3.343], [7.619, 1.674, 7.42]], "O": [[2.29, 3.358, 5.918], [5.735, 7.518, 2.604], [3.232, 7.616, 1.726], [0.891, 5.659, 1.46], [4.02, 10.082, 0.979], [5.588, 4.287, 9.215], [5.766, 2.676, 2.302], [3.437, 9.169, 6.265], [4.14, 2.112, 9.601], [10.318, 4.301, 6.475], [7.231, 8.633, 7.507], [0.687, 8.252, 0.136], [9.516, 7.29, 7.91], [10.22, 3.102, 0.763], [7.908, 0.438, 6.307], [6.373, 0.942, 0.339], [2.182, 8.034, 8.035], [4.453, 5.129, 2.169], [1.879, 5.856, 7.086], [4.523, 3.412, 7.015], [2.237, 3.843, 9.97], [9.631, 9.973, 1.416], [0.516, 7.954, 5.618], [0.266, 1.6, 2.837], [1.745, 9.763, 2.378], [8.197, 2.065, 2.015], [4.294, 9.724, 8.729], [1.345, 5.363, 4.449], [4.454, 6.361, 8.055], [9.612, 4.064, 3.126], [4.245, 3.634, 4.228], [4.086, 1.356, 5.427], [10.085, 9.713, 3.959], [1.928, 0.252, 7.893], [6.085, 1.722, 8.149], [5.982, 9.36, 5.163], [8.278, 8.36, 5.097], [10.087, 0.008, 9.252], [1.826, 1.26, 10.313], [6.64, 0.123, 2.793], [0.447, 2.331, 8.213], [7.094, 6.423, 8.772], [8.423, 8.483, 9.916], [8.416, 3.106, 7.741], [9.814, 7.083, 3.358], [2.463, 6.275, 9.781], [4.128, 9.462, 3.499], [10.161, 4.789, 9.034], [5.22, 6.595, 0.18], [3.276, 2.757, 1.759]], "Si": [[4.736, 6.65, 1.713], [2.872, 6.512, 8.285], [9.798, 8.215, 4.484], [6.747, 1.42, 1.837], [9.802, 9.228, 0.001], [3.046, 9.488, 7.761], [2.809, 2.529, 0.216], [4.453, 3.538, 2.617], [3.249, 9.332, 2.119], [0.243, 0.015, 2.626], [8.097, 7.687, 8.525], [9.641, 2.75, 2.205], [5.092, 2.946, 8.457], [9.913, 3.662, 7.929], [0.951, 1.004, 8.946], [1.372, 4.667, 5.862], [7.397, 9.312, 6.05], [5.621, 5.915, 9.15], [3.811, 2.906, 5.616]]}}, "run_times": ["a learned potential's quench at 7 K/ps in LAMMPS, 4 melts to a run, 4 runs (401 atoms): 3,141 to 5,844 s each on 4 vCPUs (AMD EPYC, Intel Xeon).", "a learned potential's quench of 6 small cells in LAMMPS (77 atoms): 320 s on 4 vCPUs (AMD EPYC).", "r²SCAN relaxation, 6 runs (77 to 82 atoms): 15 to 57 s each on 16 vCPUs (AMD EPYC, Intel Xeon).", "r²SCAN single point, 6 runs (77 to 82 atoms): 5 to 10 s each on 16 vCPUs (AMD EPYC, Intel Xeon).", "HSE06 single point, 6 runs (77 to 82 atoms): 10 to 32 s each on 16 vCPUs (AMD EPYC, Intel Xeon)."]}